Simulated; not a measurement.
{"material": "F-43m ZnSe(110) on F-43m YNiBi(110)", "family": "junctions of semiconductors and insulators", "design": {"substrate": "YNiBi", "film": "ZnSe", "fit": 1}, "method": "One abrupt interface between two stoichiometric slabs in vacuum, at 0 K, with the film strained to the substrate. Indices are on the axes of each space group's standard setting. Each crystal was relaxed beforehand in r²SCAN+rVV10 in VASP. The learned potential PET-MAD ranked its faces and endings, and with D3 chose the arrangement, and but for magnetic metals and some other magnets set the film's thinning and inner displacements and each slab's far face, which DFT holds as they are. r²SCAN+rVV10 in our DFT code (PAW, 480 eV, dipole correction) relaxed up to 6 Å on each side of the interface, and the same atoms of each slab alone, for up to three pairs of endings. The values are those of the pair with the highest work of separation less the cost of its two cuts, which is the potential's less what the bare slabs gain in DFT. Band edges are those of the unstrained bulk crystals in HSE06, plus any spin–orbit shift from r²SCAN in VASP, lined up by the atoms' potentials in each slab's middle, and followed to the interface along any field there.", "check_against_measurements": {"summary": "The valence offsets were compared with published measurements on 103 pairs, whatever face was measured, and the conduction offsets on 40, many of them derived from measured gaps. They were 0.91 and 0.93 eV off (root mean square). Half of the valence offsets were within 0.38 eV, but 19 missed by over 1 eV, and the worst by 3.9 eV. Sorted afterwards, those with a face that is said to be made neutral by a partly filled plane, or with a warning of a field, did no better than predicting no change, and those with a gap of over 6 eV were about 1.2 eV off. The work and the dipole are unchecked. About a fifth of the library was added after this comparison: most of its magnets, ordered alloys and semimetals, every crystal of over 24 atoms, and those with Pr, Nd or a noble gas.", "properties": {"valence offset": {"bar": "missed, with a mean error in a change of 0.92 eV, against a bar of 0.35 and 1.76 for predicting no change", "least_change_taken_as_resolved": "0.95 eV"}, "conduction offset": {"bar": "missed, with a mean error in a change of 0.70 eV, against a bar of 0.35 and 1.42 for predicting no change", "least_change_taken_as_resolved": "0.95 eV"}}}, "known_limit": "Our DFT code often warns that a k-mesh, which is shifted off Γ, lacks the crystal's symmetry. For 107 bulk crystals with that warning, the HSE06 gaps were within 0.1 eV of VASP's. Its effect on the slabs is untested.", "warnings": ["Spin–orbit coupling may close or invert YNiBi's gap, which these edges don't allow for, so they may be out by a few tenths of an eV.", "Nothing tests how far the two crystals would react in time, or whether this interface could be grown. Other faces, endings or oxygen contents can give very different values."], "caution": "Some of these results are doubtful; see the notes after them.", "substrate": {"formula": "YNiBi", "space_group": "F-43m", "lattice_lengths_A": [6.427, 6.427, 6.427], "face": "(110)", "cells_in_the_ending": 1, "outer_planes_before_relaxing": "YNiBi, YNiBi at 2.3 Å", "on_the_relaxed_bare_face": "each element's outermost atom lies at a depth of 0.0 Å for Bi, 0.2 Å for Y and 0.4 Å for Ni", "hse06_gap_eV": 0.22, "r2scan_rvv10_gap_without_spin_orbit_coupling_eV": 0.3, "spin_orbit_coupling_included": true, "bare_ionisation_energy_eV": 3.66, "bare_electron_affinity_eV": 3.45}, "film": {"formula": "ZnSe", "space_group": "F-43m", "lattice_lengths_A": [5.645, 5.645, 5.645], "face": "(110)", "cells_in_the_ending": 1, "outer_planes_before_relaxing": "ZnSe, ZnSe at 2.0 Å", "on_the_relaxed_bare_face": "each element's outermost atom lies at a depth of 0.0 Å for Se and 0.6 Å for Zn", "note": "The lattice lengths are the unstrained crystal's, and the bare levels the strained film's.", "hse06_gap_eV": 2.34, "r2scan_rvv10_gap_without_spin_orbit_coupling_eV": 1.87, "spin_orbit_coupling_included": true, "bare_ionisation_energy_eV": 6.15, "bare_electron_affinity_eV": 3.81}, "fit": "4 cells of ZnSe(110) on 3 of YNiBi(110), with [1-10] along [1-1-2], in 87.6 Å² and 170 atoms; the film is strained by −1.4% and −1.4% in the plane and +1.1% along its normal", "values": {"valence_offset_eV": -1.32, "conduction_offset_eV": 0.81, "work_of_separation_J_per_m2": 0.94, "shortest_distance_across_A": 2.31, "interface_dipole_eV": 1.17, "alignment": "straddling (type I), with the lower conduction edge in YNiBi and the higher valence edge in YNiBi"}, "standard_errors": {}, "definitions": {"valence_offset_eV": "The film's valence edge less the substrate's.", "conduction_offset_eV": "The film's conduction edge less the substrate's.", "work_of_separation_J_per_m2": "The energy to part the interface into two relaxed slabs, with the film still strained.", "shortest_distance_across_A": "The shortest distance between an atom of the substrate and one of the film.", "interface_dipole_eV": "How far joining raises the film's levels against the substrate's, from where a common vacuum level puts them."}, "search": ["the learned potential PET-MAD, with D3's dispersion, relaxed 32 placings, and has a work of separation of 0.95 J/m² for this one", "YNiBi ends, before relaxing and in one cell of its face, in YNiBi, YNiBi at 2.3 Å", "ZnSe ends, before relaxing and in one cell of its face, in ZnSe, ZnSe at 2.0 Å"], "other_endings": [], "bonding": "shortest distance across 2.31 Å (Zn–Ni, the film's atom first); contacts within 1.17 times their covalent radii and 0.7 Å of both atoms' shortest: Zn–Ni 3.4 per nm² at 2.31–2.56 Å, Se–Ni 1.1 per nm² at 2.40 Å, Zn–Bi 2.3 per nm² at 2.74–2.95 Å, Se–Y 6.8 per nm² at 2.85–3.48 Å, Se–Bi 1.1 per nm² at 2.89 Å, Zn–Y 2.3 per nm² at 2.99–3.42 Å", "structure": {"cell_A": [[4.545, 6.427, 0.0], [-9.09, 6.427, 0.0], [0.0, 0.0, 56.0]], "symbols": "Y Ni Bi Y Ni Bi Y Ni Bi Y Ni Bi Y Ni Bi Y Ni Bi Y Ni Bi Y Ni Bi Y Ni Bi Y Ni Bi Y Ni Bi Y Ni Bi Y Ni Bi Y Ni Bi Y Ni Bi Y Ni Bi Y Ni Bi Y Ni Bi Y Ni Bi Y Ni Bi Y Ni Bi Y Ni Bi Y Ni Bi Y Ni Bi Y Ni Bi Y Ni Bi Y Ni Bi Y Ni Bi Y Ni Bi Y Ni Bi Zn Se Zn Se Zn Se Zn Se Zn Se Zn Se Zn Se Zn Se Zn Se Zn Se Zn Se Zn Se Zn Se Zn Se Zn Se Zn Se Zn Se Zn Se Zn Se Zn Se Zn Se Zn Se Zn Se Zn Se Zn Se Zn Se Zn Se Zn Se Zn Se Zn Se Zn Se Zn Se Zn Se Zn Se Zn Se Zn Se Zn Se Zn Se Zn Se Zn Se", "substrate_atoms": 90, "positions_from_the_learned_potential_A": [[-2.28, 9.63, 7.54], [-4.55, 7.96, 7.69], [-2.27, 6.47, 7.37], [-4.55, 6.43, 9.76], [-2.27, 11.25, 9.75], [-4.55, 9.66, 9.78], [-2.27, 9.64, 12.05], [-4.54, 8.03, 12.05], [-2.27, 6.43, 12.05], [-4.54, 6.43, 14.33], [-2.27, 11.25, 14.33], [-4.54, 9.64, 14.33], [-2.27, 9.64, 16.6], [-4.54, 8.03, 16.6], [-2.27, 6.43, 16.6], [-4.54, 6.43, 18.87], [-2.27, 11.25, 18.87], [-4.54, 9.64, 18.87], [-2.27, 9.64, 21.14], [-4.54, 8.03, 21.14], [-2.27, 6.43, 21.14], [-4.55, 6.43, 23.44], [-6.81, 4.83, 23.41], [-4.54, 9.63, 23.41], [-2.24, 9.61, 25.64], [-4.56, 8.01, 25.78], [-2.27, 6.45, 25.72], [-4.59, 6.49, 28.19], [-2.3, 11.16, 27.89], [-4.59, 9.87, 27.82], [-6.82, 9.63, 7.54], [-0.0, 1.53, 7.69], [-6.82, 6.47, 7.37], [-4.55, 12.85, 9.76], [2.27, 4.82, 9.75], [-0.0, 3.23, 9.78], [-6.82, 9.64, 12.05], [0.0, 1.61, 12.05], [-6.82, 6.43, 12.05], [0.0, 0.0, 14.33], [2.27, 4.82, 14.33], [0.0, 3.21, 14.33], [2.27, 3.21, 16.6], [0.0, 1.61, 16.6], [-6.82, 6.43, 16.6], [0.0, 0.0, 18.87], [2.27, 4.82, 18.87], [0.0, 3.21, 18.87], [2.27, 3.21, 21.14], [0.0, 1.61, 21.14], [-6.82, 6.43, 21.14], [-4.54, 12.85, 23.42], [2.27, 4.83, 23.38], [-0.02, 3.21, 23.4], [2.26, 3.2, 25.59], [0.01, 1.58, 25.71], [-6.84, 6.42, 25.76], [-0.02, 0.23, 28.25], [2.39, 4.94, 27.83], [0.09, 3.37, 27.78], [-2.28, 3.21, 7.54], [-0.0, 7.96, 7.69], [2.27, 6.47, 7.37], [-0.0, 6.43, 9.76], [-2.27, 4.82, 9.75], [-4.55, 3.23, 9.78], [-2.27, 3.21, 12.05], [-0.0, 8.03, 12.05], [2.27, 6.43, 12.05], [0.0, 6.43, 14.33], [-2.27, 4.82, 14.33], [-4.54, 3.21, 14.33], [-2.27, 3.21, 16.6], [-0.0, 8.03, 16.6], [2.27, 6.43, 16.6], [0.0, 6.43, 18.87], [-2.27, 4.82, 18.87], [0.0, 9.64, 18.87], [-2.27, 3.21, 21.14], [-0.0, 8.03, 21.14], [2.27, 6.43, 21.14], [0.0, 6.42, 23.43], [-2.27, 4.83, 23.4], [-4.54, 3.21, 23.41], [-2.29, 3.22, 25.68], [0.01, 8.0, 25.73], [2.3, 6.45, 25.71], [0.07, 6.47, 28.2], [-2.35, 4.93, 27.79], [-4.55, 3.26, 27.94], [-3.54, 3.13, 47.98], [-3.33, 5.4, 48.63], [2.5, 6.1, 46.53], [-2.08, 2.1, 46.41], [-3.2, 2.9, 44.4], [-0.96, 8.54, 44.45], [2.49, 6.1, 42.41], [-2.08, 2.1, 42.41], [-3.2, 2.89, 40.39], [-0.94, 8.53, 40.39], [2.49, 6.1, 38.38], [-2.08, 2.1, 38.38], [-3.2, 2.89, 36.36], [-0.94, 8.53, 36.36], [2.53, 6.06, 34.31], [-2.03, 2.06, 34.37], [-3.15, 2.8, 32.38], [-0.98, 8.71, 32.24], [2.45, 5.66, 30.14], [-2.19, 1.77, 30.38], [-8.08, 6.35, 47.98], [1.22, 2.18, 48.63], [-2.05, 9.31, 46.53], [-6.62, 5.31, 46.41], [-7.75, 6.11, 44.4], [3.59, 5.33, 44.45], [-2.06, 9.32, 42.41], [-6.62, 5.32, 42.41], [-7.74, 6.1, 40.39], [3.6, 5.32, 40.39], [-2.06, 9.32, 38.38], [-6.62, 5.32, 38.38], [-7.74, 6.1, 36.36], [3.6, 5.32, 36.36], [-2.05, 9.35, 34.34], [-6.66, 5.34, 34.31], [-7.81, 6.11, 32.32], [3.61, 5.19, 32.27], [-1.92, 9.7, 30.08], [-6.84, 5.85, 30.0], [-1.26, 6.35, 47.98], [-1.06, 8.61, 48.63], [0.23, 2.88, 46.53], [0.2, 5.31, 46.41], [-0.93, 6.11, 44.4], [-3.23, 5.33, 44.45], [0.21, 2.89, 42.41], [0.19, 5.32, 42.41], [-0.92, 6.1, 40.39], [-3.21, 5.32, 40.39], [0.21, 2.89, 38.38], [0.19, 5.32, 38.38], [-0.92, 6.1, 36.36], [-3.21, 5.32, 36.36], [0.24, 2.89, 34.33], [0.22, 5.33, 34.41], [-1.1, 6.31, 32.66], [-3.27, 5.26, 32.35], [-0.05, 2.87, 30.46], [0.07, 5.31, 30.81], [-5.81, 9.56, 47.98], [3.49, 5.4, 48.63], [-4.32, 6.1, 46.53], [-4.35, 8.53, 46.41], [-5.48, 9.33, 44.4], [1.31, 2.11, 44.45], [-4.33, 6.1, 42.41], [-4.35, 8.53, 42.41], [-5.47, 9.32, 40.39], [1.33, 2.1, 40.39], [-4.33, 6.1, 38.38], [-4.35, 8.53, 38.38], [-5.47, 9.32, 36.36], [1.33, 2.1, 36.36], [-4.38, 6.12, 34.38], [-4.34, 8.52, 34.32], [-5.39, 9.21, 32.24], [1.36, 2.1, 32.29], [-2.46, 5.36, 30.04], [-4.08, 8.46, 30.24]], "relaxed_positions_A": [[-2.28, 9.63, 7.54], [-4.55, 7.96, 7.69], [-2.27, 6.47, 7.37], [-4.55, 6.43, 9.76], [-2.27, 11.25, 9.75], [-4.55, 9.66, 9.78], [-2.27, 9.64, 12.05], [-4.54, 8.03, 12.05], [-2.27, 6.43, 12.05], [-4.54, 6.43, 14.33], [-2.27, 11.25, 14.33], [-4.54, 9.64, 14.33], [-2.27, 9.64, 16.6], [-4.54, 8.03, 16.6], [-2.27, 6.43, 16.6], [-4.54, 6.43, 18.87], [-2.27, 11.25, 18.87], [-4.54, 9.64, 18.87], [-2.27, 9.64, 21.14], [-4.54, 8.03, 21.14], [-2.27, 6.43, 21.14], [-4.54, 6.43, 23.45], [-6.8, 4.83, 23.42], [-4.53, 9.64, 23.4], [-2.25, 9.59, 25.65], [-4.56, 8.02, 25.77], [-2.26, 6.44, 25.73], [-4.6, 6.5, 28.19], [-2.3, 11.1, 27.91], [-4.6, 9.89, 27.79], [-6.82, 9.63, 7.54], [-0.0, 1.53, 7.69], [-6.82, 6.47, 7.37], [-4.55, 12.85, 9.76], [2.27, 4.82, 9.75], [-0.0, 3.23, 9.78], [-6.82, 9.64, 12.05], [0.0, 1.61, 12.05], [-6.82, 6.43, 12.05], [0.0, 0.0, 14.33], [2.27, 4.82, 14.33], [0.0, 3.21, 14.33], [2.27, 3.21, 16.6], [0.0, 1.61, 16.6], [-6.82, 6.43, 16.6], [0.0, 0.0, 18.87], [2.27, 4.82, 18.87], [0.0, 3.21, 18.87], [2.27, 3.21, 21.14], [0.0, 1.61, 21.14], [-6.82, 6.43, 21.14], [-4.54, 12.86, 23.43], [2.28, 4.83, 23.38], [-0.01, 3.21, 23.38], [2.26, 3.18, 25.58], [0.01, 1.59, 25.7], [-6.84, 6.39, 25.75], [-0.05, 0.24, 28.23], [2.38, 4.91, 27.83], [0.09, 3.38, 27.77], [-2.28, 3.21, 7.54], [-0.0, 7.96, 7.69], [2.27, 6.47, 7.37], [-0.0, 6.43, 9.76], [-2.27, 4.82, 9.75], [-4.55, 3.23, 9.78], [-2.27, 3.21, 12.05], [0.0, 8.03, 12.05], [2.27, 6.43, 12.05], [0.0, 6.43, 14.33], [-2.27, 4.82, 14.33], [-4.54, 3.21, 14.33], [-2.27, 3.21, 16.6], [0.0, 8.03, 16.6], [2.27, 6.43, 16.6], [0.0, 6.43, 18.87], [-2.27, 4.82, 18.87], [0.0, 9.64, 18.87], [-2.27, 3.21, 21.14], [0.0, 8.03, 21.14], [2.27, 6.43, 21.14], [0.0, 6.43, 23.44], [-2.28, 4.84, 23.4], [-4.54, 3.22, 23.4], [-2.27, 3.21, 25.65], [0.02, 8.03, 25.73], [2.3, 6.44, 25.71], [0.08, 6.48, 28.22], [-2.35, 4.9, 27.81], [-4.51, 3.29, 27.92], [-3.54, 3.13, 47.98], [-3.34, 5.4, 48.63], [2.49, 6.1, 46.53], [-2.08, 2.1, 46.41], [-3.21, 2.9, 44.4], [-0.97, 8.54, 44.45], [2.48, 6.11, 42.41], [-2.09, 2.1, 42.41], [-3.2, 2.89, 40.39], [-0.95, 8.53, 40.39], [2.48, 6.11, 38.37], [-2.09, 2.1, 38.37], [-3.2, 2.89, 36.36], [-0.95, 8.53, 36.36], [2.53, 6.07, 34.29], [-2.06, 2.06, 34.36], [-3.16, 2.79, 32.33], [-1.01, 8.72, 32.22], [2.45, 5.6, 30.14], [-2.26, 1.73, 30.31], [-8.09, 6.35, 47.98], [1.21, 2.18, 48.63], [-2.05, 9.31, 46.53], [-6.63, 5.32, 46.41], [-7.76, 6.12, 44.4], [3.58, 5.33, 44.45], [-2.07, 9.32, 42.41], [-6.63, 5.32, 42.41], [-7.75, 6.11, 40.39], [3.59, 5.32, 40.39], [-2.07, 9.32, 38.37], [-6.63, 5.32, 38.37], [-7.75, 6.11, 36.36], [3.59, 5.32, 36.36], [-2.06, 9.35, 34.33], [-6.66, 5.34, 34.31], [-7.8, 6.11, 32.29], [3.61, 5.18, 32.29], [-2.0, 9.74, 30.07], [-6.86, 5.9, 29.97], [-1.27, 6.35, 47.98], [-1.06, 8.61, 48.63], [0.22, 2.89, 46.53], [0.19, 5.32, 46.41], [-0.94, 6.12, 44.4], [-3.24, 5.33, 44.45], [0.21, 2.89, 42.41], [0.19, 5.32, 42.41], [-0.93, 6.11, 40.39], [-3.22, 5.32, 40.39], [0.21, 2.89, 38.37], [0.19, 5.32, 38.37], [-0.93, 6.11, 36.36], [-3.22, 5.32, 36.36], [0.22, 2.9, 34.32], [0.22, 5.33, 34.42], [-1.11, 6.31, 32.66], [-3.28, 5.26, 32.33], [-0.11, 2.85, 30.45], [0.06, 5.28, 30.81], [-5.82, 9.56, 47.98], [3.48, 5.4, 48.63], [-4.33, 6.1, 46.53], [-4.36, 8.53, 46.41], [-5.48, 9.33, 44.4], [1.31, 2.12, 44.45], [-4.34, 6.11, 42.41], [-4.36, 8.53, 42.41], [-5.48, 9.32, 40.39], [1.32, 2.1, 40.39], [-4.34, 6.11, 38.37], [-4.36, 8.53, 38.37], [-5.48, 9.32, 36.36], [1.32, 2.1, 36.36], [-4.37, 6.1, 34.36], [-4.35, 8.51, 34.33], [-5.4, 9.19, 32.23], [1.33, 2.1, 32.29], [-2.43, 5.53, 30.02], [-4.11, 8.45, 30.25]], "largest_force_eV_per_A": 0.078}, "notes_on_the_results": {"warnings": ["The joined cell has next to no gap in r²SCAN, so the offsets depend on how the states there are filled.", "The joined cell has rearranged, moving an atom of Zn in ZnSe by 2.0 Å, and another search could end elsewhere."]}, "run_times": ["structure search with the learned potential PET-MAD and D3 (170 atoms): 213 s on 16 vCPUs (AMD EPYC).", "r²SCAN+rVV10 potentials and edges of a bulk crystal in our DFT code, 2 runs (2 to 3 atoms): 5 to 10 s each on 16 vCPUs (AMD EPYC, Intel Xeon).", "HSE06 band edges of a bulk crystal in our DFT code, 2 runs (2 to 3 atoms): 6 to 12 s each on 16 vCPUs (AMD EPYC).", "r²SCAN+rVV10 relaxation of a slab in our DFT code, 3 runs (80 to 170 atoms): 38 to 1,462 s each on 16 vCPUs (AMD EPYC, Intel Xeon).", "r²SCAN+rVV10 single point of a slab in our DFT code, 3 runs (80 to 170 atoms): 100 to 574 s each on 16 vCPUs (AMD EPYC)."]}